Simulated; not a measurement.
{"material": "P4/mmm TiAl(110) on Cmcm BaZnOS(010)", "family": "metals on semiconductors and insulators", "design": {"substrate": "BaZnOS", "film": "TiAl", "fit": 1}, "method": "One abrupt interface between two stoichiometric slabs in vacuum, at 0 K, with the film strained to the substrate. Indices are on the axes of each space group's standard setting. Each crystal was relaxed beforehand in r²SCAN+rVV10 in VASP. The learned potential PET-MAD ranked its faces and endings, and with D3 chose the arrangement, and but for magnetic metals and some other magnets set the film's thinning and inner displacements and each slab's far face, which DFT holds as they are. r²SCAN+rVV10 in our DFT code (PAW, 480 eV, dipole correction) relaxed up to 6 Å on each side of the interface, and the same atoms of each slab alone, for up to three pairs of endings. The values are those of the pair with the highest work of separation less the cost of its two cuts, which is the potential's less what the bare slabs gain in DFT. Band edges are those of the unstrained bulk crystals in HSE06, plus any spin–orbit shift from r²SCAN in VASP, lined up by the atoms' potentials in each slab's middle, and followed to the interface along any field there.", "check_against_measurements": {"summary": "The barriers were compared with published measurements on 249 pairs, whatever face was measured and with a pair's two barriers related by its measured gap, and were 0.45 eV off for electrons and 0.53 for holes (root mean square), with the largest misses on wide gaps. Their differences between two substrates under one metal beat predicting none, though for electrons only narrowly without the gaps of over 5 eV, but those between two metals on one substrate didn't: they were 0.44 eV off against 0.38, though 70% of those measured at 0.2 eV or more had the right sign. The works were compared with those of 62 pairs, mostly from liquid drops on ceramics or glass and then raised by 28% (the median by which the solid metals' calculated surface energies exceed their liquids' measured surface tensions), and were 0.76 J/m² too high on average, most of all on nitrides, SiC and diamond, and their differences were worse than predicting none (1.04 against 0.54 J/m²). The dipole is unchecked. Where two metals' barriers were calculated to differ by 0.65 eV or more, the measured difference was typically a third of that, so a ranking of metals is the calculation's, and may not hold in real contacts. The 25 electron barriers that were calculated at 0.6 eV or less, with 1.5 eV or more for holes, were 0.5 eV too low on average. About a fifth of the library was added after this comparison: most of its magnets, ordered alloys and semimetals, every crystal of over 24 atoms, and those with Pr, Nd or a noble gas. Eleven electron barriers with those metals, seven of them Cr's, were then 0.77 eV off, or 0.43 without Cr on BN, which was 2.2 eV too low. Three more were stopped unfinished.", "properties": {"electron barrier": {"bar": "missed, with an error in a change of substrate of 0.63 eV, against a bar of 0.40 and 1.31 for predicting no change", "least_change_taken_as_resolved": "0.65 eV"}, "hole barrier": {"bar": "missed, with an error in a change of substrate of 0.80 eV, against a bar of 0.40 and 1.71 for predicting no change", "least_change_taken_as_resolved": "0.8 eV"}}, "failed": {"a barrier's change between two metals on one substrate": "an error of 0.44 eV, against a bar of 0.40 and 0.38 for predicting no change", "work of separation": "an error in a change of 1.04 J/m², against a bar of 0.45 and 0.54 for predicting no change"}}, "known_limit": "Against measurements of liquid metals on crystals with a gap, this method's works of separation did worse than predicting no change. They are those of ideal, clean faces, and can be many times the measured ones, above all on diamond, SiC and nitrides. Our DFT code often warns that a k-mesh, which is shifted off Γ, lacks the crystal's symmetry. For 107 bulk crystals with that warning, the HSE06 gaps were within 0.1 eV of VASP's. Its effect on the slabs is untested.", "warnings": ["Nothing tests how far the two crystals would react in time, or whether this interface could be grown. Other faces, endings or oxygen contents can give very different values."], "substrate": {"formula": "BaZnOS", "space_group": "Cmcm", "lattice_lengths_A": [3.932, 12.838, 6.094], "face": "(010)", "cells_in_the_ending": 1, "outer_planes_before_relaxing": "S, BaZn at 1.2 Å, O₂ at 2.5 Å", "on_the_relaxed_bare_face": "each element's outermost atom lies at a depth of 0.0 Å for S, 1.2 Å for Zn, 1.2 Å for Ba and 2.5 Å for O", "hse06_gap_eV": 3.38, "r2scan_rvv10_gap_without_spin_orbit_coupling_eV": 2.62, "spin_orbit_coupling_included": true, "bare_ionisation_energy_eV": 6.26, "bare_electron_affinity_eV": 2.89}, "film": {"formula": "TiAl", "space_group": "P4/mmm", "lattice_lengths_A": [2.806, 2.806, 4.061], "face": "(110)", "cells_in_the_ending": 1, "outer_planes_before_relaxing": "TiAl, TiAl at 2.0 Å", "on_the_relaxed_bare_face": "each element's outermost atom lies at a depth of 0.0 Å for Al and 0.0 Å for Ti", "note": "The lattice lengths are the unstrained crystal's, and the bare levels the strained film's.", "bare_work_function_eV": 4.21}, "fit": "3 cells of TiAl(110) on 2 of BaZnOS(010), with [1-10] along [100], in 47.9 Å² and 84 atoms; the film is strained by +0.0% and −0.9% in the plane and +0.6% along its normal", "values": {"electron_barrier_eV": 0.6, "hole_barrier_eV": 2.78, "work_of_separation_J_per_m2": 0.97, "shortest_distance_across_A": 2.44, "interface_dipole_eV": 0.72}, "standard_errors": {}, "definitions": {"electron_barrier_eV": "The substrate's conduction edge less the Fermi level.", "hole_barrier_eV": "The Fermi level less the substrate's valence edge.", "work_of_separation_J_per_m2": "The energy to part the interface into two relaxed slabs, with the film still strained.", "shortest_distance_across_A": "The shortest distance between an atom of the substrate and one of the film.", "interface_dipole_eV": "How far joining raises the film's levels against the substrate's, from where a common vacuum level puts them."}, "search": ["the learned potential PET-MAD, with D3's dispersion, relaxed 32 placings, and has a work of separation of 1.10 J/m² for this one", "BaZnOS ends, before relaxing and in one cell of its face, in S, BaZn at 1.2 Å, O₂ at 2.5 Å", "TiAl ends, before relaxing and in one cell of its face, in TiAl, TiAl at 2.0 Å", "TiAl's (110) is (100) on the fcc-like axes that are often used for it"], "other_endings": [], "bonding": "shortest distance across 2.44 Å (Ti–S, the film's atom first); contacts within 1.17 times their covalent radii and 0.7 Å of both atoms' shortest: Ti–S 6.3 per nm² at 2.44–2.87 Å", "structure": {"cell_A": [[3.932, 0.0, 0.0], [0.0, 12.189, 0.0], [0.0, 0.0, 43.2]], "symbols": "S Ba Zn O O Zn Ba S S Ba Zn O O Zn Ba S S Ba Zn O O Zn Ba S S Ba Zn O O Zn Ba S S Ba Zn O O Zn Ba S S Ba Zn O O Zn Ba S Ti Al Ti Al Ti Al Ti Al Ti Al Ti Al Ti Al Ti Al Ti Al Ti Al Ti Al Ti Al Ti Al Ti Al Ti Al Ti Al Ti Al Ti Al", "substrate_atoms": 48, "positions_from_the_learned_potential_A": [[1.96, 1.52, 6.64], [1.97, 4.57, 7.81], [3.93, 1.52, 7.81], [3.93, 3.07, 9.1], [3.93, 12.15, 9.09], [3.93, 4.57, 10.39], [1.97, 1.53, 10.44], [1.97, 4.57, 11.58], [0.0, 1.52, 13.04], [0.0, 4.57, 14.15], [1.97, 1.52, 14.26], [1.97, 3.05, 15.52], [1.97, 0.0, 15.52], [1.97, 4.57, 16.78], [3.93, 1.52, 16.89], [0.0, 4.57, 18.0], [1.97, 1.48, 19.48], [1.96, 4.57, 20.49], [3.93, 1.48, 20.68], [3.93, 3.02, 21.89], [0.0, 12.19, 22.05], [3.93, 4.57, 23.08], [1.96, 1.57, 23.29], [1.96, 4.57, 24.18], [1.96, 7.62, 6.64], [1.97, 10.66, 7.81], [3.93, 7.62, 7.81], [3.93, 9.17, 9.1], [3.93, 6.06, 9.09], [3.93, 10.66, 10.39], [1.97, 7.62, 10.44], [1.97, 10.67, 11.58], [0.0, 7.62, 13.04], [0.0, 10.67, 14.15], [1.97, 7.62, 14.26], [1.97, 9.14, 15.52], [1.97, 6.09, 15.52], [1.97, 10.67, 16.78], [3.93, 7.62, 16.89], [0.0, 10.67, 18.0], [1.97, 7.67, 19.48], [1.96, 10.67, 20.56], [3.93, 7.67, 20.68], [3.93, 9.15, 22.05], [3.93, 6.12, 21.89], [3.93, 10.67, 23.31], [1.97, 7.57, 23.29], [1.97, 10.66, 24.7], [0.0, 8.64, 36.56], [1.97, 6.6, 36.56], [1.97, 8.63, 34.58], [0.01, 6.6, 34.62], [0.01, 8.64, 32.6], [1.97, 6.6, 32.61], [1.97, 8.6, 30.66], [0.01, 6.58, 30.62], [0.01, 8.62, 28.71], [1.97, 6.61, 28.58], [1.97, 8.74, 26.7], [0.0, 6.71, 26.63], [0.0, 4.57, 36.56], [1.97, 2.54, 36.56], [1.97, 4.57, 34.58], [0.01, 2.54, 34.62], [0.01, 4.57, 32.6], [1.97, 2.54, 32.61], [1.97, 4.57, 30.61], [0.01, 2.56, 30.62], [0.0, 4.57, 28.59], [1.97, 2.54, 28.58], [1.97, 4.57, 26.58], [0.0, 2.43, 26.63], [0.0, 0.51, 36.56], [1.97, 10.66, 36.56], [1.97, 0.51, 34.58], [0.01, 10.67, 34.62], [0.01, 0.51, 32.6], [1.97, 10.67, 32.61], [1.97, 0.54, 30.66], [0.0, 10.67, 30.66], [0.0, 0.52, 28.71], [1.97, 10.66, 28.75], [1.97, 0.4, 26.7], [0.0, 10.67, 26.96]], "relaxed_positions_A": [[1.96, 1.52, 6.64], [1.97, 4.57, 7.81], [3.93, 1.52, 7.81], [3.93, 3.07, 9.1], [3.93, 12.15, 9.09], [3.93, 4.57, 10.39], [1.97, 1.53, 10.44], [1.97, 4.57, 11.58], [0.0, 1.52, 13.04], [0.0, 4.57, 14.15], [1.97, 1.52, 14.26], [1.97, 3.05, 15.52], [1.97, 0.0, 15.52], [1.97, 4.57, 16.78], [3.93, 1.52, 16.89], [0.0, 4.57, 18.0], [1.97, 1.48, 19.45], [1.97, 4.57, 20.52], [3.93, 1.48, 20.67], [3.93, 3.03, 21.86], [0.0, 12.19, 22.0], [3.93, 4.57, 23.08], [1.97, 1.56, 23.3], [1.97, 4.57, 24.17], [1.96, 7.62, 6.64], [1.97, 10.66, 7.81], [3.93, 7.62, 7.81], [3.93, 9.17, 9.1], [3.93, 6.06, 9.09], [3.93, 10.66, 10.39], [1.97, 7.62, 10.44], [1.97, 10.67, 11.58], [0.0, 7.62, 13.04], [0.0, 10.67, 14.15], [1.97, 7.62, 14.26], [1.97, 9.14, 15.52], [1.97, 6.09, 15.52], [1.97, 10.67, 16.78], [3.93, 7.62, 16.89], [0.0, 10.67, 18.0], [1.97, 7.66, 19.45], [1.97, 10.67, 20.61], [3.93, 7.66, 20.67], [3.93, 9.14, 22.0], [3.93, 6.11, 21.86], [3.93, 10.67, 23.29], [1.97, 7.58, 23.3], [1.97, 10.67, 24.6], [0.0, 8.63, 36.64], [1.97, 6.6, 36.63], [1.97, 8.63, 34.66], [0.0, 6.6, 34.69], [0.0, 8.63, 32.68], [1.97, 6.6, 32.68], [1.97, 8.59, 30.72], [0.0, 6.57, 30.67], [0.0, 8.6, 28.78], [1.97, 6.61, 28.6], [1.97, 8.78, 26.76], [0.0, 6.72, 26.67], [0.0, 4.57, 36.64], [1.97, 2.54, 36.63], [1.97, 4.57, 34.66], [0.0, 2.54, 34.69], [0.0, 4.57, 32.68], [1.97, 2.54, 32.68], [1.97, 4.57, 30.67], [0.0, 2.57, 30.67], [0.0, 4.57, 28.62], [1.97, 2.53, 28.6], [1.97, 4.57, 26.62], [0.0, 2.43, 26.67], [0.0, 0.51, 36.64], [1.97, 10.66, 36.63], [1.97, 0.51, 34.66], [0.0, 10.66, 34.69], [0.0, 0.51, 32.68], [1.97, 10.67, 32.68], [1.97, 0.55, 30.72], [0.0, 10.67, 30.72], [0.0, 0.55, 28.78], [1.97, 10.67, 28.8], [1.97, 0.36, 26.76], [0.0, 10.67, 27.01]], "largest_force_eV_per_A": 0.028}, "run_times": ["structure search with the learned potential PET-MAD and D3 (84 atoms): 174 s on 16 vCPUs (AMD EPYC).", "r²SCAN+rVV10 potentials and edges of a bulk crystal in our DFT code (8 atoms): 7 s on 16 vCPUs (Intel Xeon).", "HSE06 band edges of a bulk crystal in our DFT code (8 atoms): 10 s on 16 vCPUs (AMD EPYC).", "r²SCAN+rVV10 relaxation of a slab in our DFT code, 3 runs (36 to 84 atoms): 30 to 212 s each on 16 vCPUs (AMD EPYC, Intel Xeon).", "r²SCAN+rVV10 single point of a slab in our DFT code, 3 runs (36 to 84 atoms): 22 to 201 s each on 16 vCPUs (AMD EPYC)."]}